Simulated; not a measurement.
{"subject": "a clean grain boundary", "material": "HfN (rock salt)", "boundary": "Σ3 (112)[1-10] symmetric tilt boundary", "method": "Plane-wave PAW DFT in our DFT code, at 0 K, without vibrations or spin–orbit coupling. The cell is a periodic bicrystal of 104 atoms, with two equivalent boundaries about 13 Å apart. r²SCAN relaxed its atoms (to 0.01 eV/Å, from a shaken start in place of the program's test for saddles) and its third vector, with the other two held at r²SCAN's bulk lattice. The boundary's energy is the bicrystal's excess over the perfect crystal, on the same k-points in the plane. The work of separation is the energy to part one boundary into two faces in the same repeat, so it has no plastic work and no larger reconstruction. The faces are as the cut leaves them, and may keep part of the boundary. They may also be rough, or rebuild within that repeat as they relax. r²SCAN relaxed the faces on a coarser mesh, and their energy is on the bicrystal's. The values in PBEsol and RPBE are single points on r²SCAN's structures, scaled evenly to each method's own bulk volume. The bicrystal's mesh has 66 k-points, a Gaussian smearing of 0.15 eV is extrapolated to none, and the smooth cutoff's middle is 510 eV in r²SCAN, 480 eV in PBEsol and 480 eV in RPBE. The search for lower electronic states was on for these energies.", "search": "Potentials only proposed the structures. 788 trials, many with annealing, varied the grains' slide and the boundary's number of atoms, in repeats of up to 2 coincidence cells, at the crystal's own composition. Most ran on the learned potential NEP89, and the learned potential PET-MAD ranked the best. The first two searches, which were independent, ended on the same energy. r²SCAN relaxed 5 candidates, and this is the lowest that ended soundly, or the simplest within 0.003 J/m² plus 0.7% of it. The cut is the weakest that the potential found in 333 trials. It tried flat and wavy cuts, and others from annealing which side each atom goes to, on a fitted count of broken bonds.", "lab_check": "Our energies of conducting compounds' boundaries have no lab check, as we found no usable measurement.", "our_tests": "These are of samples from all our crystals. Of 62 boundaries searched again, about three times as long and from other seeds, 4 fell by 3 to 5% in energy and no other by over 1%. In 30, grains 1.7 times as thick changed the energy by 1.3% on average (at most 6.5%), and the excess volume by 0.03 Å (10% of its mean). Relaxing 13 again, with no symmetry and the program's own tolerances and test for saddles, left 12 within 0.5%, while one grain of the other transformed. On six, VASP's r²SCAN was within 3% of our DFT code's in the work of separation, and in the energy within 4%, or 0.003 J/m² for a twin of 0.02.", "doubts": ["Its work of separation is an upper bound, as a larger repeat or a further search may find a weaker cut.", "Some of these results are doubtful; see the notes after them."], "geometry": {"relation": "The upper grain is the lower one turned by 180° about the boundary's normal.", "disorientation_deg": 60, "lower_grain's_directions": {"x": "[1-10]", "y": "[11-1]"}, "r²SCAN_lattice_constants_A": [4.525, 4.525, 4.525], "in_series": ["symmetric tilt about [1-10], at 70.5° (the tilt angle, which is 0° on (001))", "symmetric tilt about [-111], at 60° (the tilt angle, which is 0° on (110))", "the misorientation of the (111) twin, on other planes through [1-10], at 90° (the plane's inclination to (111))"]}, "boundary_energy_J_m2": {"r²SCAN": 1.732, "PBEsol": 2.205, "RPBE": 1.502}, "work_of_separation_J_m2": {"r²SCAN": 3.12, "PBEsol": 3.2, "RPBE": 2.42}, "agreement": "The methods agree on the sign of the boundary's energy, and span 41% of r²SCAN's value. The methods agree on the sign of the work of separation, and span 25% of r²SCAN's value.", "r²SCAN_plain_faces": {"about": "r²SCAN relaxed the perfect crystal's slab, 14 Å thick or more and in its smallest repeat, at the flat cut on this plane that the potential found weakest. Where the grains' planes differ, it's the mean of their two slabs. The work to those faces is the work of that cleaving less the boundary's energy.", "work_of_cleaving_the_perfect_crystal_J_m2": 4.91, "work_of_separation_to_those_faces_J_m2": 3.18}, "r²SCAN_form": {"about": "A bond joins unlike atoms within 2.83 Å, so any between like atoms go uncounted. An atom is disturbed if its nearest shells, of twelve or more atoms, lie, as a root mean square, over a tenth of the shortest bond from their places in either grain. A hole's radius is the distance from its middle to the nearest nucleus. Counts are for one boundary.", "excess_volume_A3_per_A2": 0.78, "repeat_in_coincidence_cells": 2, "repeat's_area_A2": 50.2, "the_boundary's_plane_is": "no mirror or glide plane", "disturbed_atoms_per_nm2": 55.8, "net_bonds_missing_per_nm2": 23.9, "bonds_cut_in_separation_per_nm2": 14.0, "shortest_distances_A": {"bicrystal": {"Hf–Hf": 3.09, "Hf–N": 2.12, "N–N": 3.02}, "bulk": {"Hf–Hf": 3.2, "Hf–N": 2.26, "N–N": 3.2}}, "roomiest_hole's_radius_A": {"bicrystal": 2.15, "bulk": 1.96}}, "r²SCAN_sites": {"about": "The 12 most disturbed of the boundary's unlike sites, and then the bulk's.", "columns": ["element", "height_over_the_boundary_A", "in_each_repeat", "bonds", "shortest_bond_A", "mean_bond_A", "voronoi_volume_A3", "bader_charge_e"], "rows": [["N", 0.33, 2, 4, 2.12, 2.15, 14.0, -1.84], ["Hf", 0.34, 2, 4, 2.2, 2.25, 15.0, 1.43], ["Hf", -0.44, 1, 5, 2.19, 2.25, 13.3, 2.05], ["Hf", 1.11, 1, 5, 2.15, 2.24, 13.3, 2.09], ["Hf", -1.44, 2, 4, 2.12, 2.22, 15.4, 1.53], ["N", -1.46, 2, 5, 2.15, 2.24, 13.2, -1.9], ["N", 1.38, 1, 5, 2.16, 2.23, 13.3, -1.87], ["N", 1.36, 1, 5, 2.16, 2.21, 13.1, -1.87], ["Hf", 2.02, 2, 6, 2.15, 2.24, 11.2, 2.24], ["N", 2.13, 2, 5, 2.21, 2.24, 13.2, -1.9], ["N", -2.47, 1, 5, 2.19, 2.21, 12.9, -1.89], ["Hf", -2.33, 1, 5, 2.25, 2.28, 13.8, 1.58], ["Hf", "bulk", null, 6, 2.26, 2.26, 11.6, 2.02], ["N", "bulk", null, 6, 2.26, 2.26, 11.6, -2.02]]}, "r²SCAN_other_forms": [{"repeat_in_coincidence_cells": 1, "boundary_energy_J_m2": 1.805, "excess_volume_A3_per_A2": 0.93}, {"repeat_in_coincidence_cells": 1, "boundary_energy_J_m2": 1.824, "excess_volume_A3_per_A2": 0.82}], "r²SCAN_structure": {"about": "The relaxed bicrystal, in Cartesian Å. One boundary lies at z = 12.79, and the other at about 0.", "cell": [[6.4, 0.0, 0.0], [3.2, 7.838, 0.0], [0.0, 0.0, 25.588]], "atoms": ["N 4.80 2.64 0.33", "N 1.60 2.64 0.33", "Hf 7.99 6.55 0.34", "Hf 4.81 6.55 0.34", "Hf 6.40 3.84 1.11", "N 6.40 7.83 1.36", "N 3.20 7.82 1.38", "Hf 4.77 1.31 2.02", "Hf 1.63 1.31 2.02", "N 4.85 5.25 2.13", "N 7.95 5.25 2.13", "N 6.40 2.63 2.96", "Hf 3.20 6.42 3.02", "Hf 6.40 6.53 3.11", "N 3.20 2.52 3.14", "Hf 4.78 3.91 3.89", "Hf 1.62 3.91 3.89", "N 8.02 7.83 3.96", "N 4.78 7.83 3.96", "Hf 6.40 1.28 4.88", "N 6.40 5.14 4.90", "N 3.20 5.17 4.91", "Hf 3.20 1.26 4.94", "Hf 4.82 6.48 5.80", "Hf 7.98 6.48 5.80", "N 4.80 2.57 5.81", "N 1.60 2.57 5.81", "N 3.20 7.81 6.70", "Hf 3.20 3.86 6.72", "Hf 6.40 3.88 6.72", "N 6.40 7.78 6.76", "N 8.00 5.15 7.67", "N 4.80 5.15 7.67", "Hf 4.80 1.24 7.69", "Hf 1.60 1.24 7.69", "Hf 3.20 6.50 8.55", "N 6.40 2.57 8.58", "N 3.20 2.56 8.59", "Hf 6.40 6.48 8.60", "N 4.80 7.76 9.48", "N 8.00 7.76 9.48", "Hf 4.78 3.82 9.61", "Hf 1.62 3.82 9.61", "N 3.20 5.21 10.32", "Hf 6.40 1.18 10.42", "Hf 3.20 1.26 10.47", "N 6.40 5.12 10.49", "N 4.84 2.54 11.33", "N 1.56 2.54 11.33", "Hf 4.76 6.38 11.35", "Hf 8.04 6.38 11.35", "Hf 6.40 3.92 12.36", "N 4.80 5.20 13.12", "N 8.00 5.20 13.12", "Hf 1.61 1.29 13.14", "Hf 4.79 1.29 13.14", "Hf 3.20 4.00 13.90", "N 3.20 0.01 14.15", "N 6.40 0.02 14.18", "Hf 7.97 6.53 14.82", "Hf 4.83 6.53 14.82", "N 1.65 2.59 14.93", "N 4.75 2.59 14.93", "N 3.20 5.21 15.75", "Hf 6.40 1.42 15.82", "Hf 3.20 1.31 15.90", "N 6.40 5.32 15.93", "Hf 4.82 3.93 16.68", "Hf 7.98 3.93 16.68", "N 1.58 0.01 16.75", "N 4.82 0.01 16.75", "Hf 3.20 6.56 17.68", "N 3.20 2.70 17.69", "N 6.40 2.67 17.71", "Hf 6.40 6.58 17.73", "Hf 4.78 1.35 18.59", "Hf 1.62 1.35 18.59", "N 4.80 5.26 18.60", "N 8.00 5.26 18.60", "N 6.40 0.03 19.49", "Hf 6.40 3.98 19.51", "Hf 3.20 3.96 19.52", "N 3.20 0.06 19.56", "N 1.60 2.69 20.46", "N 4.80 2.69 20.46", "Hf 4.80 6.60 20.49", "Hf 8.00 6.60 20.49", "Hf 6.40 1.34 21.35", "N 3.20 5.27 21.38", "N 6.40 5.27 21.39", "Hf 3.20 1.36 21.39", "N 4.80 0.08 22.27", "N 1.60 0.08 22.27", "Hf 4.82 4.01 22.40", "Hf 7.98 4.01 22.40", "N 6.40 2.63 23.11", "Hf 3.20 6.66 23.21", "Hf 6.40 6.58 23.26", "N 3.20 2.72 23.28", "N 4.76 5.29 24.13", "N 8.04 5.29 24.13", "Hf 4.84 1.46 24.15", "Hf 1.56 1.46 24.15", "Hf 3.20 3.92 25.15"]}, "notes_on_the_results": {"doubts": ["On the final mesh the cleaved cell has a force of 0.5 eV/Å left."]}, "run_times": ["search for the boundary's low forms, on the learned potential NEP89 (in LAMMPS) and the learned potential PET-MAD, 2 runs: 272 to 278 s each on 16 vCPUs (AMD EPYC).", "r²SCAN relaxation of the bulk, in our DFT code (2 atoms): 20 s on 16 vCPUs (AMD EPYC).", "r²SCAN relaxation of one form of the boundary, with single points of it and of the perfect crystal, in our DFT code, 5 runs (52 to 104 atoms): 417 to 1,298 s each on 16 vCPUs (AMD EPYC, AMD EPYC 9755, Intel Xeon).", "r²SCAN single points of the bicrystal and the perfect crystal, in our DFT code (104 atoms): 692 s on 32 vCPUs (AMD EPYC).", "search for the weakest cut, on the learned potential PET-MAD (104 atoms): 69 s on 16 vCPUs (Intel Xeon).", "r²SCAN relaxation and single point of the cleaved cell, in our DFT code (104 atoms): 9,949 s on 32 vCPUs (AMD EPYC).", "search for the weakest cut, by annealing on broken bonds and then on the learned potential PET-MAD (104 atoms): 230 s on 16 vCPUs (AMD EPYC).", "r²SCAN relaxation and single point of the cleaved cell, in our DFT code (104 atoms): 233 s on one H100.", "PBEsol relaxation of the bulk, in our DFT code (2 atoms): 17 s on 16 vCPUs (AMD EPYC).", "PBEsol single points of the bicrystal and the perfect crystal, in our DFT code (104 atoms): 610 s on 16 vCPUs (AMD EPYC).", "PBEsol single point of the cleaved cell, in our DFT code (104 atoms): 100 s on one H100.", "RPBE relaxation of the bulk, in our DFT code (2 atoms): 18 s on 16 vCPUs (AMD EPYC).", "RPBE single points of the bicrystal and the perfect crystal, in our DFT code (104 atoms): 710 s on 16 vCPUs (Intel Xeon).", "RPBE single point of the cleaved cell, in our DFT code (104 atoms): 143 s on one H100.", "r²SCAN single points of the bicrystal and the perfect crystal, in our DFT code, 2 runs (52 atoms): 895 to 2,001 s each on 16 vCPUs (Intel Xeon).", "search for the perfect crystal's weakest flat cut, on the learned potential PET-MAD (32 atoms): 28 s on 8 vCPUs (AMD EPYC).", "r²SCAN relaxation and single point of the cleaved cell, in our DFT code (32 atoms): 368 s on 16 vCPUs (AMD EPYC)."]}